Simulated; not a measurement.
{"series": "Single impacts of Ar at 50 eV on bare Ru(0001), along the normal", "what_changes": "the aim", "about": "These values are gathered from the members' own records, and the series may have further members that aren't given here. A pair of members is compared in the methods that have both. The methods disagree on it if two put it in opposite orders, each by more than any stated margin, and it's otherwise too close to tell if one is within that margin. Signs are counted likewise. A percentage is null where the mean size is within the margin. Agreement between methods doesn't show that they're right.", "quantities": [{"quantity": "the share of its energy that the projectile takes away, in %", "methods_and_checks": ["Each value is from one trajectory of a neutral atom into a slab at rest, by Born–Oppenheimer dynamics in VASP in the functional that is named. In r²SCAN this method passed our check against measured scattering and trapping of noble gases on Pt and W, which doesn't test damage or sputtering. The periodic cells are small, which can change what leaves and the damage. Such cells were tested against much larger ones with Ar, on a learned potential. Where either cell lost an atom off its top, both lost as many in about 70%. The counts of broken bonds differed by 28% of their mean. Bonds are judged by distance."], "members": [{"member": "a point 0.1 Å from the highest Ru atom", "note": "In r²SCAN: The Ar is reflected, and keeps 12.86 eV (25.7% of its energy). Knocked off the top: Ru. Once relaxed, the slab's remaining atoms are within 0.1 Å of their places, and no bond between them is broken or new. Its own record lists a doubt.", "r²SCAN": 25.7}, {"member": "a point 0.1 Å from the middle of the widest gap between the top atoms", "note": "In r²SCAN: The Ar is reflected, and keeps 5.07 eV (10.1% of its energy). Nothing else leaves within 700 fs. No bond is left broken or new.", "r²SCAN": 10.1}, {"member": "point 1 of an evenly scattered sequence", "note": "In r²SCAN: The Ar is reflected, and keeps 16.86 eV (33.7% of its energy). Nothing else leaves within 583 fs. Once relaxed, atoms of the slab that have moved by over 1 Å: 2 Ru (the deepest began 2.0 Å beneath the host's top), of which 1 took a like atom's place. The furthest move is 2.34 Å. Bonds between its remaining atoms that are broken: 13 Ru–Ru. New ones: 4 Ru–Ru (2.64 to 3.02 Å).", "r²SCAN": 33.7}, {"member": "point 2 of an evenly scattered sequence", "note": "In r²SCAN: The Ar is reflected, and keeps 4.80 eV (9.6% of its energy). Nothing else leaves within 639 fs. No bond is left broken or new.", "r²SCAN": 9.6}]}, {"quantity": "the projectile's greatest depth beneath the host's highest atom, in Å", "methods_and_checks": ["Each value is from one trajectory of a neutral atom into a slab at rest, by Born–Oppenheimer dynamics in VASP in the functional that is named. In r²SCAN this method passed our check against measured scattering and trapping of noble gases on Pt and W, which doesn't test damage or sputtering."], "members": [{"member": "a point 0.1 Å from the highest Ru atom", "note": "Its own record lists a doubt.", "r²SCAN": -1.18}, {"member": "a point 0.1 Å from the middle of the widest gap between the top atoms", "r²SCAN": 0.72}, {"member": "point 1 of an evenly scattered sequence", "r²SCAN": -0.73}, {"member": "point 2 of an evenly scattered sequence", "r²SCAN": 1.77}]}, {"quantity": "the greatest kinetic energy of any of the slab's atoms, in eV", "methods_and_checks": ["Each value is from one trajectory of a neutral atom into a slab at rest, by Born–Oppenheimer dynamics in VASP in the functional that is named. In r²SCAN this method passed our check against measured scattering and trapping of noble gases on Pt and W, which doesn't test damage or sputtering."], "members": [{"member": "a point 0.1 Å from the highest Ru atom", "note": "Its own record lists a doubt.", "r²SCAN": 33.23}, {"member": "a point 0.1 Å from the middle of the widest gap between the top atoms", "r²SCAN": 13.59}, {"member": "point 1 of an evenly scattered sequence", "r²SCAN": 18.3}, {"member": "point 2 of an evenly scattered sequence", "r²SCAN": 5.99}]}, {"quantity": "the potential energy at the step with the greatest force on the projectile, in eV", "methods_and_checks": ["Single points in VASP on structures from one r²SCAN trajectory for each member, counted from the slab at rest and the projectile far away. All the methods share those structures, and what an impact leaves is partly chance, so their agreement doesn't make a jump between members a trend. No such energy has been checked against a measurement."], "members": [{"member": "a point 0.1 Å from the highest Ru atom", "note": "Its own record lists a doubt.", "r²SCAN": 36.86, "r²SCAN+rVV10": 36.65, "PBEsol": 35.88, "RPBE": 37.68}, {"member": "a point 0.1 Å from the middle of the widest gap between the top atoms", "r²SCAN": 25.1, "r²SCAN+rVV10": 24.81, "PBEsol": 23.89, "RPBE": 26.75}, {"member": "point 1 of an evenly scattered sequence", "r²SCAN": 27.86, "r²SCAN+rVV10": 27.64, "PBEsol": 26.86, "RPBE": 28.82}, {"member": "point 2 of an evenly scattered sequence", "r²SCAN": 21.23, "r²SCAN+rVV10": 20.99, "PBEsol": 20.11, "RPBE": 22.39}], "agreement": {"margin": 0.2, "all methods": {"on_each_member's_sign": {"agree": 4, "disagree": 0}, "on_each_pair's_order": {"agree": 6, "disagree": 0}}, "r²SCAN+rVV10 against r²SCAN": {"on_each_member's_sign": {"agree": 4, "disagree": 0}, "on_each_pair's_order": {"agree": 6, "disagree": 0}, "mean_difference": -0.24, "mean_absolute_difference_as_percent_of_the_mean_size": 0.9, "mean_absolute_difference_in_changes_between_members_as_percent_of_their_mean_size": 0.5}, "PBEsol against r²SCAN": {"on_each_member's_sign": {"agree": 4, "disagree": 0}, "on_each_pair's_order": {"agree": 6, "disagree": 0}, "mean_difference": -1.08, "mean_absolute_difference_as_percent_of_the_mean_size": 3.9, "mean_absolute_difference_in_changes_between_members_as_percent_of_their_mean_size": 1.6}, "RPBE against r²SCAN": {"on_each_member's_sign": {"agree": 4, "disagree": 0}, "on_each_pair's_order": {"agree": 6, "disagree": 0}, "mean_difference": 1.15, "mean_absolute_difference_as_percent_of_the_mean_size": 4.1, "mean_absolute_difference_in_changes_between_members_as_percent_of_their_mean_size": 5.4}}}, {"quantity": "the lasting energy of the relaxed slab and of all that left it, in eV", "methods_and_checks": ["Single points in VASP on structures from one r²SCAN trajectory for each member, counted from the slab at rest and the projectile far away. All the methods share those structures, and what an impact leaves is partly chance, so their agreement doesn't make a jump between members a trend. No such energy has been checked against a measurement. The periodic cells are small, which can change what leaves and the damage. Such cells were tested against much larger ones with Ar, on a learned potential. Where either cell lost an atom off its top, both lost as many in about 70%. The counts of broken bonds differed by 28% of their mean. Bonds are judged by distance."], "members": [{"member": "a point 0.1 Å from the highest Ru atom", "note": "One k-point couples the damage to its periodic images, so each method's value includes -0.26 eV, by which a shifted 2×2 mesh changes r²SCAN's on the same structures. Its own record lists a doubt.", "r²SCAN": 7.92, "r²SCAN+rVV10": 8.36, "PBEsol": 9.53, "RPBE": 7.41}, {"member": "a point 0.1 Å from the middle of the widest gap between the top atoms", "note": "No bond is left broken or new."}, {"member": "point 1 of an evenly scattered sequence", "note": "One k-point couples the damage to its periodic images, so each method's value includes -0.15 eV, by which a shifted 2×2 mesh changes r²SCAN's on the same structures.", "r²SCAN": 3.77, "r²SCAN+rVV10": 3.98, "PBEsol": 4.18, "RPBE": 3.45}, {"member": "point 2 of an evenly scattered sequence", "note": "No bond is left broken or new."}], "agreement": {"margin": 0.3, "all methods": {"on_each_member's_sign": {"agree": 2, "disagree": 0}, "on_each_pair's_order": {"agree": 1, "disagree": 0}}, "r²SCAN+rVV10 against r²SCAN": {"on_each_member's_sign": {"agree": 2, "disagree": 0}, "on_each_pair's_order": {"agree": 1, "disagree": 0}, "mean_difference": 0.325, "mean_absolute_difference_as_percent_of_the_mean_size": 5.6, "mean_absolute_difference_in_changes_between_members_as_percent_of_their_mean_size": 5.5}, "PBEsol against r²SCAN": {"on_each_member's_sign": {"agree": 2, "disagree": 0}, "on_each_pair's_order": {"agree": 1, "disagree": 0}, "mean_difference": 1.01, "mean_absolute_difference_as_percent_of_the_mean_size": 17.3, "mean_absolute_difference_in_changes_between_members_as_percent_of_their_mean_size": 28.9}, "RPBE against r²SCAN": {"on_each_member's_sign": {"agree": 2, "disagree": 0}, "on_each_pair's_order": {"agree": 1, "disagree": 0}, "mean_difference": -0.415, "mean_absolute_difference_as_percent_of_the_mean_size": 7.1, "mean_absolute_difference_in_changes_between_members_as_percent_of_their_mean_size": 4.6}}}]}